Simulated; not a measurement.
{"formula": "LiBa2TcN4", "space_group": "P2_1/m", "property": "band gap", "method": {"name": "HSE06, without phonons or spin–orbit coupling, but for the values that name the coupling", "program": "dft", "known_error": "In our tests on 150 semiconductors to which it gave 1 to 4 eV, HSE06 missed the measured gap by 0.3 eV on average, and was up to about 1 eV too narrow in ionic ones."}, "notes": ["Coordinates of k are in the reciprocal axes of the conventional cell."], "structure": {"cell": {"a": 6.507, "b": 5.966, "c": 7.475, "beta": 109.51}, "sites": [["Li", "2e", 0.1526, 0.25, 0.3656], ["Ba", "2e", 0.6945, 0.25, 0.4233], ["Ba", "2e", 0.764, 0.25, 0.9464], ["Tc", "2e", 0.2065, 0.25, 0.7857], ["N", "2e", 0.37, 0.25, 0.0313], ["N", "2e", 0.38, 0.25, 0.635], ["N", "4f", 0.0316, 0.0079, 0.734]], "relaxed_in": "r²SCAN", "starting_structure": "a guess, made by putting other elements into another crystal's structure, and relaxing or resizing it with learned potentials"}, "values": {"band_gap_eV": 2.48, "gap_type": "direct", "valence_top_at": "Γ", "conduction_bottom_at": "Γ", "least_direct_gap_eV": 2.48, "band_gap_with_spin_orbit_eV": 2.48}, "ground_state": {"method": "r²SCAN", "program": "dft", "energy_above_hull_meV_per_atom": 0, "band_gap_eV": 1.85, "magnetic_order": "none"}, "notes_on_the_results": {"notes": ["The valence bands are as high at a point near k = (0.36, 0, −0.26), to within 0.01 eV.", "Spin–orbit coupling doesn't change the gap in r²SCAN on this structure, and so is taken not to change HSE06's."]}, "run_times": {"this_property": ["HSE06 single point with band energies (16 atoms, 36 k-points, bands at 7 k-points): 20 s on 16 vCPUs (AMD EPYC).", "r²SCAN+SOC single point with band energies (16 atoms, 36 k-points, with a search for the band edges over many further k-points): 10 s on 16 vCPUs (AMD EPYC).", "Together these used 8.0 vCPU-minutes.", "Of these, the runs added for a study of the band edges with spin–orbit coupling (methods run: r²SCAN+SOC) used 2.7 vCPU-minutes.", "A calculation may also rest on runs that weren't added for it."]}}